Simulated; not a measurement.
{"material": "Imma Zn₂SnO₄(010) [spinel (110)] on Fm-3m Li₂Se(110)", "family": "junctions of semiconductors and insulators", "design": {"substrate": "Li2Se", "film": "Zn2SnO4", "fit": 1}, "method": "One abrupt interface between two stoichiometric slabs in vacuum, at 0 K, with the film strained to the substrate. Indices are on the axes of each space group's standard setting. Each crystal was relaxed beforehand in r²SCAN+rVV10 in VASP. The learned potential PET-MAD ranked its faces and endings, and with D3 chose the arrangement, and but for magnetic metals and some other magnets set the film's thinning and inner displacements and each slab's far face, which DFT holds as they are. r²SCAN+rVV10 in our DFT code (PAW, 480 eV, dipole correction) relaxed up to 6 Å on each side of the interface, and the same atoms of each slab alone, for up to three pairs of endings. The values are those of the pair with the highest work of separation less the cost of its two cuts, which is the potential's less what the bare slabs gain in DFT. Band edges are those of the unstrained bulk crystals in HSE06, plus any spin–orbit shift from r²SCAN in VASP, lined up by the atoms' potentials in each slab's middle, and followed to the interface along any field there.", "check_against_measurements": {"summary": "The valence offsets were compared with published measurements on 103 pairs, whatever face was measured, and the conduction offsets on 40, many of them derived from measured gaps. They were 0.91 and 0.93 eV off (root mean square). Half of the valence offsets were within 0.38 eV, but 19 missed by over 1 eV, and the worst by 3.9 eV. Sorted afterwards, those with a face that is said to be made neutral by a partly filled plane, or with a warning of a field, did no better than predicting no change, and those with a gap of over 6 eV were about 1.2 eV off. The work and the dipole are unchecked. About a fifth of the library was added after this comparison: most of its magnets, ordered alloys and semimetals, every crystal of over 24 atoms, and those with Pr, Nd or a noble gas.", "properties": {"valence offset": {"bar": "missed, with a mean error in a change of 0.92 eV, against a bar of 0.35 and 1.76 for predicting no change", "least_change_taken_as_resolved": "0.95 eV"}, "conduction offset": {"bar": "missed, with a mean error in a change of 0.70 eV, against a bar of 0.35 and 1.42 for predicting no change", "least_change_taken_as_resolved": "0.95 eV"}}}, "known_limit": "Our DFT code often warns that a k-mesh, which is shifted off Γ, lacks the crystal's symmetry. For 107 bulk crystals with that warning, the HSE06 gaps were within 0.1 eV of VASP's. Its effect on the slabs is untested.", "warnings": ["Zn₂SnO₄ is a small ordered cell, which stands for a crystal whose mixed atoms are usually disordered. Its gap and band edges may differ from a random one's by a few tenths of an eV.", "Nothing tests how far the two crystals would react in time, or whether this interface could be grown. Other faces, endings or oxygen contents can give very different values."], "substrate": {"formula": "Li2Se", "space_group": "Fm-3m", "lattice_lengths_A": [5.954, 5.954, 5.954], "face": "(110)", "cells_in_the_ending": 1, "outer_planes_before_relaxing": "Li₂Se, Li₂Se at 2.1 Å", "on_the_relaxed_bare_face": "each element's outermost atom lies at a depth of 0.0 Å for Se and 0.1 Å for Li", "hse06_gap_eV": 3.68, "r2scan_rvv10_gap_without_spin_orbit_coupling_eV": 3.4, "spin_orbit_coupling_included": true, "bare_ionisation_energy_eV": 5.78, "bare_electron_affinity_eV": 2.1}, "film": {"formula": "Zn2SnO4", "space_group": "Imma", "lattice_lengths_A": [5.984, 6.236, 8.66], "face": "(010)", "cells_in_the_ending": 1, "outer_planes_before_relaxing": "Sn₂O₄, Zn₄O₄ at 1.7 Å", "on_the_relaxed_bare_face": "each element's outermost atom lies at a depth of 0.0 Å for O, 0.2 Å for Sn and 1.5 Å for Zn", "note": "The lattice lengths are the unstrained crystal's, and the bare levels the strained film's.", "hse06_gap_eV": 2.82, "r2scan_rvv10_gap_without_spin_orbit_coupling_eV": 1.53, "spin_orbit_coupling_included": true, "bare_ionisation_energy_eV": 7.06, "bare_electron_affinity_eV": 4.24}, "fit": "1 cell of Zn₂SnO₄(010) on 2 of Li₂Se(110), with [100] along [001], in 50.1 Å² and 166 atoms; the film is strained by −0.5% and −2.8% in the plane and +1.5% along its normal", "values": {"valence_offset_eV": -1.27, "conduction_offset_eV": -2.13, "work_of_separation_J_per_m2": 1.77, "shortest_distance_across_A": 1.86, "interface_dipole_eV": 0.01, "alignment": "staggered (type II), with the lower conduction edge in Zn₂SnO₄ and the higher valence edge in Li₂Se"}, "standard_errors": {}, "definitions": {"valence_offset_eV": "The film's valence edge less the substrate's.", "conduction_offset_eV": "The film's conduction edge less the substrate's.", "work_of_separation_J_per_m2": "The energy to part the interface into two relaxed slabs, with the film still strained.", "shortest_distance_across_A": "The shortest distance between an atom of the substrate and one of the film.", "interface_dipole_eV": "How far joining raises the film's levels against the substrate's, from where a common vacuum level puts them."}, "search": ["the learned potential PET-MAD, with D3's dispersion, relaxed 32 placings of 2 pairs of endings, and has a work of separation of 1.86 J/m² for this one", "Li₂Se ends, before relaxing and in one cell of its face, in Li₂Se, Li₂Se at 2.1 Å", "Zn₂SnO₄ ends, before relaxing and in one cell of its face, in Sn₂O₄, Zn₄O₄ at 1.7 Å", "Zn₂SnO₄'s indices are on its ordered cell's axes, and its (010) is the (110) face of its parent spinel"], "other_endings": ["in the same DFT with Zn₂SnO₄ ending in Zn₄O₄, Sn₂O₄ at 1.6 Å, which ranks 0.35 J/m² behind: valence offset −1.04 eV, conduction offset −1.91 eV, dipole +0.28 eV and work of separation 1.41 J/m², with a bare ionisation energy of 7.10 eV for Zn₂SnO₄ and O–Li nearest across (its joined cell's furthest atom, of Zn, moved 0.81 Å)"], "bonding": "shortest distance across 1.86 Å (O–Li, the film's atom first); contacts within 1.17 times their covalent radii and 0.7 Å of both atoms' shortest: O–Li 12.0 per nm² at 1.86–2.09 Å, Sn–Se 4.0 per nm² at 2.50–2.61 Å", "structure": {"cell_A": [[0.0, 5.954, 0.0], [-8.42, 0.0, 0.0], [0.0, 0.0, 56.0]], "symbols": "Li Li Se Li Li Se Li Li Se Li Li Se Li Li Se Li Li Se Li Li Se Li Li Se Li Li Se Li Li Se Li Li Se Li Li Se Li Li Se Li Li Se Li Li Se Li Li Se Li Li Se Li Li Se Zn Zn Zn Zn O O O O O O Sn Sn O O Zn Zn Zn Zn O O O O O O Sn Sn O O Zn Zn Zn Zn O O O O O O Sn Sn O O Zn Zn Zn Zn O O O O O O Sn Sn O O Zn Zn Zn Zn O O O O O O Sn Sn O O Zn Zn Zn Zn O O O O O O Sn Sn O O Zn Zn Zn Zn O O O O O O Sn Sn O O Zn Zn Zn Zn O O O O O O Sn Sn O O", "substrate_atoms": 54, "positions_from_the_learned_potential_A": [[-2.1, 1.32, 6.89], [-2.1, 4.63, 6.89], [-4.21, 5.95, 6.79], [-4.21, 4.49, 8.87], [-4.21, 1.46, 8.87], [-2.1, 2.98, 8.83], [-2.1, 1.49, 10.97], [-2.1, 4.47, 10.97], [-4.21, 5.95, 10.98], [-4.21, 4.47, 13.06], [-4.21, 1.49, 13.06], [-2.1, 2.98, 13.06], [-2.1, 1.49, 15.17], [-2.1, 4.47, 15.17], [-4.21, 0.0, 15.17], [-4.21, 4.47, 17.27], [-4.21, 1.49, 17.27], [-2.1, 2.98, 17.27], [-2.1, 1.48, 19.39], [-2.08, 4.46, 19.39], [-4.2, 5.95, 19.33], [-4.21, 4.34, 21.31], [-4.2, 1.59, 21.39], [-2.08, 2.96, 21.51], [-1.78, 1.86, 24.2], [-2.29, 4.62, 23.64], [-4.31, 0.0, 23.21], [-6.31, 1.32, 6.89], [-6.31, 4.63, 6.89], [-8.42, 5.95, 6.79], [-8.42, 4.49, 8.87], [-0.0, 1.46, 8.87], [-6.31, 2.98, 8.83], [-6.31, 1.49, 10.97], [-6.31, 4.47, 10.97], [-8.42, 5.95, 10.98], [0.0, 4.47, 13.06], [0.0, 1.49, 13.06], [-6.32, 2.98, 13.06], [-6.32, 1.49, 15.17], [-6.32, 4.47, 15.17], [0.0, 0.0, 15.17], [0.0, 4.47, 17.27], [0.0, 1.49, 17.27], [-6.32, 2.98, 17.27], [-6.32, 1.47, 19.38], [-6.33, 4.46, 19.38], [-0.0, 5.95, 19.35], [-8.4, 4.39, 21.43], [-8.42, 1.5, 21.44], [-6.33, 2.95, 21.44], [-6.67, 1.63, 24.27], [-6.23, 4.41, 23.64], [-8.41, 5.84, 23.47], [-2.07, 5.35, 49.01], [-2.07, 2.38, 49.01], [-4.92, 3.86, 48.78], [-7.64, 0.89, 48.78], [-0.17, 5.28, 49.21], [-3.98, 5.42, 49.21], [-0.17, 2.44, 49.21], [-3.98, 2.31, 49.21], [-2.16, 0.89, 47.66], [-1.99, 3.86, 47.66], [-4.2, 0.89, 47.77], [-8.36, 3.86, 47.77], [-6.21, 0.89, 47.56], [-6.35, 3.87, 47.56], [-6.28, 2.38, 46.05], [-6.28, 5.35, 46.05], [-1.1, 0.89, 46.03], [-3.04, 3.87, 46.03], [-4.21, 2.26, 46.11], [-8.35, 2.5, 46.11], [-4.21, 5.47, 46.11], [-8.35, 5.23, 46.11], [-6.36, 3.87, 44.61], [-6.2, 0.89, 44.61], [-8.39, 3.87, 44.52], [-4.18, 0.89, 44.52], [-1.99, 3.87, 44.41], [-2.16, 0.89, 44.41], [-2.07, 5.36, 42.94], [-2.07, 2.38, 42.94], [-5.37, 3.87, 42.94], [-7.19, 0.88, 42.94], [-8.38, 5.24, 42.94], [-4.18, 5.46, 42.94], [-8.39, 2.49, 42.94], [-4.18, 2.27, 42.94], [-2.16, 0.89, 41.47], [-1.99, 3.87, 41.47], [-4.18, 0.89, 41.36], [-8.39, 3.87, 41.36], [-6.2, 0.89, 41.24], [-6.37, 3.87, 41.24], [-6.28, 2.38, 39.78], [-6.28, 5.36, 39.77], [-1.16, 0.9, 39.77], [-2.98, 3.86, 39.77], [-4.17, 2.27, 39.77], [-8.39, 2.49, 39.77], [-4.18, 5.47, 39.77], [-8.39, 5.24, 39.77], [-6.37, 3.87, 38.31], [-6.2, 0.89, 38.31], [-8.39, 3.87, 38.19], [-4.18, 0.89, 38.19], [-1.99, 3.87, 38.08], [-2.16, 0.89, 38.08], [-2.07, 5.36, 36.61], [-2.07, 2.38, 36.61], [-5.37, 3.87, 36.61], [-7.19, 0.88, 36.61], [-8.38, 5.24, 36.61], [-4.18, 5.46, 36.61], [-8.39, 2.49, 36.61], [-4.18, 2.27, 36.61], [-2.16, 0.89, 35.14], [-1.99, 3.87, 35.14], [-4.18, 0.89, 35.03], [-8.39, 3.87, 35.03], [-6.2, 0.89, 34.91], [-6.37, 3.87, 34.91], [-6.28, 2.38, 33.44], [-6.28, 5.36, 33.44], [-1.16, 0.9, 33.44], [-2.98, 3.86, 33.44], [-4.17, 2.27, 33.44], [-8.39, 2.49, 33.44], [-4.18, 5.47, 33.44], [-8.39, 5.24, 33.44], [-6.37, 3.87, 31.97], [-6.2, 0.89, 31.97], [-8.39, 3.87, 31.86], [-4.18, 0.89, 31.86], [-1.99, 3.87, 31.75], [-2.16, 0.89, 31.75], [-2.08, 5.35, 30.28], [-2.08, 2.39, 30.31], [-5.38, 3.87, 30.27], [-7.21, 0.88, 30.32], [-8.38, 5.23, 30.26], [-4.19, 5.47, 30.28], [-8.38, 2.48, 30.29], [-4.19, 2.28, 30.29], [-2.17, 0.9, 28.87], [-1.99, 3.85, 28.79], [-4.19, 0.91, 28.72], [-8.39, 3.83, 28.7], [-6.21, 0.95, 28.64], [-6.36, 3.85, 28.52], [-6.33, 2.39, 26.97], [-6.3, 5.42, 27.29], [-1.14, 0.99, 27.22], [-2.93, 3.74, 27.06], [-4.18, 2.21, 27.06], [-0.0, 2.58, 27.08], [-4.16, 5.32, 27.23], [-8.38, 5.3, 27.16], [-6.74, 3.41, 25.15], [-6.07, 0.73, 25.8], [-0.12, 4.16, 25.49], [-4.06, 0.65, 25.63], [-2.01, 3.61, 25.25], [-2.11, 0.72, 25.61]], "relaxed_positions_A": [[-2.1, 1.32, 6.89], [-2.1, 4.63, 6.89], [-4.21, 5.95, 6.79], [-4.21, 4.49, 8.87], [-4.21, 1.46, 8.87], [-2.1, 2.98, 8.83], [-2.1, 1.49, 10.97], [-2.1, 4.47, 10.97], [-4.21, 5.95, 10.98], [-4.21, 4.47, 13.06], [-4.21, 1.49, 13.06], [-2.1, 2.98, 13.06], [-2.1, 1.49, 15.17], [-2.1, 4.47, 15.17], [-4.21, 0.0, 15.17], [-4.21, 4.47, 17.27], [-4.21, 1.49, 17.27], [-2.1, 2.98, 17.27], [-2.1, 1.49, 19.39], [-2.08, 4.46, 19.39], [-4.2, 5.95, 19.36], [-4.21, 4.35, 21.32], [-4.2, 1.58, 21.39], [-2.08, 2.96, 21.55], [-1.8, 1.83, 24.19], [-2.3, 4.59, 23.64], [-4.31, 0.01, 23.25], [-6.31, 1.32, 6.89], [-6.31, 4.63, 6.89], [-8.42, 5.95, 6.79], [-8.42, 4.49, 8.87], [-0.0, 1.46, 8.87], [-6.31, 2.98, 8.83], [-6.31, 1.49, 10.97], [-6.31, 4.47, 10.97], [-8.42, 5.95, 10.98], [0.0, 4.47, 13.06], [0.0, 1.49, 13.06], [-6.32, 2.98, 13.06], [-6.32, 1.49, 15.17], [-6.32, 4.47, 15.17], [0.0, 0.0, 15.17], [0.0, 4.47, 17.27], [0.0, 1.49, 17.27], [-6.32, 2.98, 17.27], [-6.32, 1.48, 19.38], [-6.33, 4.46, 19.38], [-0.0, 5.95, 19.37], [-8.41, 4.41, 21.43], [-8.42, 1.5, 21.43], [-6.33, 2.95, 21.49], [-6.66, 1.64, 24.26], [-6.24, 4.41, 23.64], [-8.42, 5.84, 23.51], [-2.07, 5.37, 49.03], [-2.07, 2.39, 49.03], [-4.92, 3.88, 48.81], [-7.64, 0.9, 48.81], [-0.17, 5.3, 49.24], [-3.98, 5.43, 49.24], [-0.17, 2.46, 49.24], [-3.98, 2.32, 49.24], [-2.16, 0.9, 47.68], [-1.99, 3.88, 47.68], [-4.2, 0.9, 47.79], [-8.36, 3.88, 47.79], [-6.21, 0.9, 47.58], [-6.35, 3.88, 47.58], [-6.28, 2.39, 46.08], [-6.28, 5.37, 46.08], [-1.1, 0.9, 46.05], [-3.05, 3.88, 46.05], [-4.21, 2.27, 46.13], [-8.35, 2.51, 46.13], [-4.21, 5.49, 46.13], [-8.35, 5.25, 46.13], [-6.36, 3.88, 44.63], [-6.2, 0.9, 44.63], [-8.39, 3.88, 44.55], [-4.18, 0.9, 44.55], [-1.99, 3.88, 44.43], [-2.16, 0.9, 44.43], [-2.07, 5.37, 42.96], [-2.07, 2.39, 42.96], [-5.37, 3.88, 42.96], [-7.19, 0.9, 42.96], [-8.38, 5.26, 42.96], [-4.18, 5.48, 42.96], [-8.39, 2.5, 42.96], [-4.18, 2.28, 42.96], [-2.16, 0.9, 41.49], [-1.99, 3.88, 41.5], [-4.18, 0.9, 41.38], [-8.39, 3.88, 41.38], [-6.2, 0.9, 41.27], [-6.37, 3.88, 41.27], [-6.28, 2.39, 39.8], [-6.28, 5.37, 39.8], [-1.16, 0.91, 39.8], [-2.98, 3.87, 39.8], [-4.17, 2.28, 39.8], [-8.39, 2.5, 39.8], [-4.18, 5.48, 39.8], [-8.39, 5.26, 39.8], [-6.37, 3.88, 38.33], [-6.2, 0.9, 38.33], [-8.39, 3.88, 38.22], [-4.18, 0.9, 38.22], [-1.99, 3.88, 38.1], [-2.16, 0.9, 38.1], [-2.07, 5.37, 36.63], [-2.07, 2.39, 36.63], [-5.37, 3.88, 36.63], [-7.19, 0.9, 36.63], [-8.38, 5.26, 36.63], [-4.18, 5.48, 36.63], [-8.39, 2.5, 36.63], [-4.18, 2.28, 36.63], [-2.16, 0.9, 35.16], [-1.99, 3.88, 35.16], [-4.18, 0.9, 35.05], [-8.39, 3.88, 35.05], [-6.2, 0.9, 34.93], [-6.37, 3.88, 34.94], [-6.28, 2.39, 33.47], [-6.28, 5.37, 33.47], [-1.16, 0.91, 33.47], [-2.98, 3.87, 33.47], [-4.17, 2.28, 33.47], [-8.39, 2.5, 33.47], [-4.18, 5.48, 33.47], [-8.39, 5.26, 33.47], [-6.37, 3.88, 32.0], [-6.2, 0.9, 32.0], [-8.39, 3.88, 31.88], [-4.18, 0.9, 31.88], [-1.99, 3.88, 31.77], [-2.16, 0.9, 31.77], [-2.08, 5.35, 30.29], [-2.08, 2.4, 30.32], [-5.37, 3.88, 30.28], [-7.22, 0.89, 30.33], [-8.38, 5.23, 30.29], [-4.19, 5.48, 30.31], [-8.38, 2.5, 30.32], [-4.19, 2.29, 30.31], [-2.18, 0.92, 28.89], [-1.98, 3.87, 28.82], [-4.19, 0.92, 28.74], [-8.39, 3.84, 28.72], [-6.21, 0.95, 28.67], [-6.36, 3.86, 28.54], [-6.34, 2.39, 26.98], [-6.31, 5.42, 27.3], [-1.13, 0.99, 27.24], [-2.94, 3.75, 27.08], [-4.18, 2.22, 27.1], [-0.0, 2.58, 27.11], [-4.16, 5.33, 27.26], [-8.37, 5.3, 27.19], [-6.74, 3.43, 25.18], [-6.08, 0.74, 25.82], [-0.13, 4.17, 25.51], [-4.06, 0.65, 25.66], [-2.02, 3.59, 25.28], [-2.11, 0.71, 25.64]], "largest_force_eV_per_A": 0.066}, "run_times": ["structure search with the learned potential PET-MAD and D3 (166 atoms): 421 s on 16 vCPUs (Intel Xeon).", "r²SCAN+rVV10 potentials and edges of a bulk crystal in our DFT code, 2 runs (3 to 14 atoms): 9 to 10 s each on 16 vCPUs (AMD EPYC).", "HSE06 band edges of a bulk crystal in our DFT code, 2 runs (3 to 14 atoms): 5 to 15 s each on 16 vCPUs (AMD EPYC).", "r²SCAN+rVV10 relaxation of a slab in our DFT code, 5 runs (54 to 166 atoms): 31 to 931 s each on 16 vCPUs (Intel Xeon).", "r²SCAN+rVV10 single point of a slab in our DFT code, 5 runs (54 to 166 atoms): 83 to 499 s each on 16 vCPUs (Intel Xeon)."]}